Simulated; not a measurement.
{"property": "structure and energy of a dislocation's core", "host": "ZnSe", "host_structure": "zinc-blende", "dislocation": "Lomer edge dislocation", "burgers_vector": "1/2⟨110⟩, 4.01 Å long", "line": "⟨110⟩", "glide_plane": "{001}", "form": "another bonding, which relaxed from the start '5/7 ring' (rings as seen along the line)", "series": "The Lomer edge dislocation by host and by form, and the dislocations of ZnSe.", "cell": "A periodic cell of 280 atoms, 8.0 Å long along the line, has two straight dislocations of opposite sign. Each lies 19 Å from the nearest other, and the cell was strained to cancel its mean stress, except along the line. The two cores are chemically unlike, and can carry opposite charges, which shifts each one's electrostatic potential.", "method": "Plane-wave PAW DFT, at 0 K, with no vibrations or spin–orbit coupling. Every run has a cutoff of 330 eV (the middle of its fade, and below the program's default for many elements), with the DFT code's larger frozen core for Se, and Gaussian smearing of 0.01 eV. r²SCAN relaxed the structures, at its own lattice. The values in HSE06 and a dielectric-dependent r²SCAN hybrid (15.6% exact exchange, which is 1/ε∞ in r²SCAN) are single points on those. Each supercell's energy follows the DFT code's search for lower electronic states, magnetic ones included. Forces are under 0.005 eV/Å on a 1×1×2 k-mesh that is shifted by a quarter step. The final energies and bands are on Γ-centred meshes, of 1×1×6 in r²SCAN, and 1×1×4 in HSE06 and the dielectric-dependent r²SCAN hybrid.", "search": "Classical potentials, fitted to other crystals of this sort or to this one, relaxed 2848 starts from elasticity, some after heating. DFT relaxed 3 of their low or well-known forms. The learned potential PET-MAD then relaxed 320 random leaps from the lowest, and DFT relaxed 3 of its other forms. Only neutral, stoichiometric cells of this period were tried.", "definition": "Energies are for each Å of one dislocation, as the mean of the two. The excess is over the same atoms in the perfect crystal, and depends on this cell. The core's energy is that less the array's anisotropic elastic energy, such that a lone dipole of width d along x has 2 E_core + 2 K ln(d/b). So it depends on the choice of b as the core's radius. The excess volume is the cell's over the crystal's for the same atoms, at the crystal's length along the line. Forms are compared by the core's energy, with r²SCAN's elastic energies in every method.", "known_errors": "This kind of calculation missed its check against measurements. Only 4 of 11 HSE06 level depths were within a factor of 1.5 (median error 61%), and those of partials in CdTe, ZnSe and GaN, which charge each other in these cells, were 680–850% too deep. r²SCAN matched 9 of 11 imaged forms, no better than guessing, missing AlN's edge and GaN's mixed core. Two spacings in CdTe were 1% and 11% too wide. Energies and bond lengths are unchecked. For the lowest forms of 12 partials and Lomer dislocations, a cell with 1.8 times the atoms changed the core's energy by 0.005 eV/Å (2%) on average, and the array's HSE06 gap by 0.05 eV (5%). Split and metallic cores can change several times as much. In 19 random cases, twice as many leaps from another seed found a lower form twice, by up to 0.015 eV/Å (4%), and once missed the first search's, by 0.07 eV/Å (12%). In 58 tests of r²SCAN, PBEsol and RPBE on small cells, these settings gave forces within 0.5% of those at 600 eV with the default cores.", "doubts": ["Some of these results are doubtful; see the notes after them."], "excess_energy_eV_per_ang": {"r²SCAN": 1.031, "HSE06": 1.012, "dielectric-dependent r²SCAN hybrid": 1.065}, "in_r²SCAN": {"core_energy_eV_per_ang": 0.442, "elastic_energy_eV_per_ang": 0.589, "prefactor_K_eV_per_ang": 0.374, "excess_volume_ang3_per_ang": 3.9, "crystal": {"lattice_ang": {"a": 5.667}, "stiffness_GPa": {"C11": 90, "C12": 53, "C44": 41}}}, "forms": {"energy_over_r²SCAN's_lowest_form_eV_per_ang": {"another bonding, which relaxed from the start '5/7 ring' (rings as seen along the line)": {"r²SCAN": 0.0, "HSE06": 0.0, "dielectric-dependent r²SCAN hybrid": 0.0}}, "caution": "Some of these results are doubtful; see the notes after them.", "notes_on_the_results": {"caution": ["The forms' two cores ended from 20 to 25 Å apart along x. The elastic term makes up for that only roughly: one 60° core of Si differed by 0.06 eV/Å (18%) between 17 and 21 Å."]}}, "Kohn_Sham_levels": {"about": "In eV above the perfect crystal's valence edge, as the potential at the atoms farthest from the cores places it, and at the mesh's k-points. They include the shifts from the array's strain. Where has_gap is false, bands overlap or are partly filled. bands has up to four filled and four empty ones that reach into the gap (in a magnetic cell each is one spin's), each as its lowest and highest level, its filling, and at its end nearest mid-gap its shares within 2.3 bonds of the Se core and the Zn core (where an even spread gives 0.12).", "r²SCAN": {"crystal's_gap": 1.88, "highest_filled_level": 0.99, "lowest_empty_level": 1.38, "has_gap": true}, "HSE06": {"crystal's_gap": 2.42, "highest_filled_level": 1.06, "lowest_empty_level": 1.98, "has_gap": true, "bands": [[-0.14, 0.16, 1.0, 0.06, 0.12], [-0.13, 0.22, 1.0, 0.06, 0.1], [0.78, 0.91, 1.0, 0.0, 0.92], [1.04, 1.06, 1.0, 0.85, 0.0], [1.98, 2.05, 0.0, 0.85, 0.0], [2.06, 3.24, 0.0, 0.22, 0.13]]}, "dielectric-dependent r²SCAN hybrid": {"crystal's_gap": 2.83, "highest_filled_level": 1.08, "lowest_empty_level": 2.27, "has_gap": true}}, "structure_in_r²SCAN": {"about": "z is along the line, and y normal to {001}. The atoms nearest to a core are given as element, x, y and z in Å from its middle, and Löwdin charge in e (less the cell's mean). Atoms count as bonded within 1.2 times the crystal's bond, and like ones that share no unlike neighbour within 1.22 times their covalent radii's sum and 1.4 bonds (1.5 if both lack a neighbour). A core is named after the element of most of its oddly bonded atoms.", "cell_ang": [[19.92, -20.15, -2.01], [19.92, 20.15, 2.0], [0.0, 0.0, 8.01]], "Se core": {"period_ang": 8.01, "in_8.01_ang_of_line": {"rings_of_3_4_5_or_7_atoms": {"5": 2, "7": 2}, "atoms_without_their_four_usual_neighbours": {"Se bonded to 1 Se and 3 Zn": 2, "Se bonded to 3 Zn": 2}}, "shortest_and_longest_bonds_ang": {"Zn–Se": [2.33, 2.67], "Se–Se": [2.47, 2.47]}, "least_and_greatest_bond_angle_deg": [90, 126], "least_and_greatest_Voronoi_volume_percent_over_the_crystal's": [-8.5, 19.5], "electron's_potential_energy_around_it_over_the_far_atoms'_eV": -0.05, "atoms": ["Se -1.23 1.89 0.00 -0.65", "Se 1.24 1.89 0.00 -0.65", "Se 1.56 1.80 4.01 -1.12", "Se -1.57 1.80 4.01 -1.12", "Zn 2.71 -0.15 0.00 1.13", "Zn -2.71 -0.15 0.00 1.13", "Se -2.32 -1.47 5.98 -1.13", "Se -2.32 -1.47 2.03 -1.13", "Se 2.32 -1.47 5.98 -1.13", "Se 2.32 -1.47 2.03 -1.13", "Zn 0.00 -2.78 5.99 1.13", "Zn 0.00 -2.78 2.02 1.13", "Zn -2.99 -0.03 4.01 1.15", "Zn 3.00 -0.03 4.01 1.15", "Zn 1.80 3.19 2.12 1.15", "Zn 1.80 3.19 5.90 1.15", "Zn -1.80 3.19 5.90 1.15", "Zn -1.80 3.19 2.12 1.15", "Se 0.00 -4.24 0.00 -1.13", "Se 0.00 -4.27 4.01 -1.13"]}, "Zn core": {"period_ang": 8.01, "in_8.01_ang_of_line": {"rings_of_3_4_5_or_7_atoms": {"5": 2, "7": 2}, "atoms_without_their_four_usual_neighbours": {"Zn bonded to 3 Se": 2, "Zn bonded to 3 Se and 1 Zn": 2}}, "shortest_and_longest_bonds_ang": {"Zn–Se": [2.33, 2.66], "Zn–Zn": [2.3, 2.3]}, "least_and_greatest_bond_angle_deg": [82, 140], "least_and_greatest_Voronoi_volume_percent_over_the_crystal's": [-7.8, 22.0], "electron's_potential_energy_around_it_over_the_far_atoms'_eV": 0.01, "atoms": ["Zn 1.15 -1.11 4.01 0.76", "Zn -1.15 -1.11 4.01 0.76", "Zn 1.96 -1.72 8.01 1.11", "Zn -1.97 -1.72 8.01 1.11", "Se 0.00 2.91 6.00 -1.12", "Se 0.00 2.91 2.01 -1.12", "Se 2.94 0.43 8.01 -1.15", "Se -2.95 0.43 8.01 -1.15", "Zn 2.41 1.77 2.03 1.14", "Zn 2.41 1.77 5.98 1.14", "Zn -2.41 1.77 2.03 1.14", "Zn -2.41 1.77 5.98 1.14", "Se 3.00 0.42 4.01 -1.16", "Se -3.00 0.42 4.01 -1.16", "Se 1.85 -2.71 5.90 -1.18", "Se -1.85 -2.71 5.90 -1.18", "Se 1.85 -2.71 2.11 -1.18", "Se -1.85 -2.71 2.11 -1.18", "Zn 0.00 -4.22 6.02 1.17", "Zn 0.00 -4.22 1.99 1.17", "Zn 0.00 4.44 8.01 1.13", "Zn 0.00 4.45 4.01 1.13"]}}, "notes_on_the_results": {"doubts": ["So whatever happens over about 5 Å from a core may owe more to the cell than to a lone dislocation."]}, "run_times": ["r²SCAN relaxations of a clean dipole's atoms and cell, in the DFT code, 5 runs (280 atoms): 695 to 1,810 s each on 16 vCPUs (AMD EPYC).", "r²SCAN single point of a clean dipole, with a search for lower electronic states, in the DFT code (280 atoms): 31 s on one H200.", "HSE06 single point of a clean dipole, with a search for lower electronic states, in the DFT code (280 atoms): 40 s on one H200.", "dielectric-dependent r²SCAN hybrid single point of a clean dipole, with a search for lower electronic states, in the DFT code (280 atoms): 52 s on one H200.", "a search for other forms of the cores, with the learned potential PET-MAD, 2 runs (280 atoms): 428 to 496 s each on 16 vCPUs (AMD EPYC).", "r²SCAN single point of the perfect supercell, with a search for lower electronic states, in the DFT code (280 atoms): 20 s on one H200.", "HSE06 single point of the perfect supercell, with a search for lower electronic states, in the DFT code (280 atoms): 28 s on one H200.", "dielectric-dependent r²SCAN hybrid single point of the perfect supercell, with a search for lower electronic states, in the DFT code (280 atoms): 39 s on one H200."]}